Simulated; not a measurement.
{"material": "P6₃/mmc Tm(10-10) on Cmcm Ta₃N₅(110)", "family": "metals on semiconductors and insulators", "design": {"substrate": "Ta3N5", "film": "Tm", "fit": 1}, "method": "One abrupt interface between two stoichiometric slabs in vacuum, at 0 K, with the film strained to the substrate. Indices are on the axes of each space group's standard setting. Each crystal was relaxed beforehand in r²SCAN+rVV10 in VASP. The learned potential PET-MAD ranked its faces and endings, and with D3 chose the arrangement, and but for magnetic metals and some other magnets set the film's thinning and inner displacements and each slab's far face, which DFT holds as they are. r²SCAN+rVV10 in our DFT code (PAW, 480 eV, dipole correction) relaxed up to 6 Å on each side of the interface, and the same atoms of each slab alone, for up to three pairs of endings. The values are those of the pair with the highest work of separation less the cost of its two cuts, which is the potential's less what the bare slabs gain in DFT. Band edges are those of the unstrained bulk crystals in HSE06, plus any spin–orbit shift from r²SCAN in VASP, lined up by the atoms' potentials in each slab's middle, and followed to the interface along any field there.", "check_against_measurements": {"summary": "The barriers were compared with published measurements on 249 pairs, whatever face was measured and with a pair's two barriers related by its measured gap, and were 0.45 eV off for electrons and 0.53 for holes (root mean square), with the largest misses on wide gaps. Their differences between two substrates under one metal beat predicting none, though for electrons only narrowly without the gaps of over 5 eV, but those between two metals on one substrate didn't: they were 0.44 eV off against 0.38, though 70% of those measured at 0.2 eV or more had the right sign. The works were compared with those of 62 pairs, mostly from liquid drops on ceramics or glass and then raised by 28% (the median by which the solid metals' calculated surface energies exceed their liquids' measured surface tensions), and were 0.76 J/m² too high on average, most of all on nitrides, SiC and diamond, and their differences were worse than predicting none (1.04 against 0.54 J/m²). The dipole is unchecked. Where two metals' barriers were calculated to differ by 0.65 eV or more, the measured difference was typically a third of that, so a ranking of metals is the calculation's, and may not hold in real contacts. The 25 electron barriers that were calculated at 0.6 eV or less, with 1.5 eV or more for holes, were 0.5 eV too low on average. About a fifth of the library was added after this comparison: most of its magnets, ordered alloys and semimetals, every crystal of over 24 atoms, and those with Pr, Nd or a noble gas. Eleven electron barriers with those metals, seven of them Cr's, were then 0.77 eV off, or 0.43 without Cr on BN, which was 2.2 eV too low. Three more were stopped unfinished.", "properties": {"electron barrier": {"bar": "missed, with an error in a change of substrate of 0.63 eV, against a bar of 0.40 and 1.31 for predicting no change", "least_change_taken_as_resolved": "0.65 eV"}, "hole barrier": {"bar": "missed, with an error in a change of substrate of 0.80 eV, against a bar of 0.40 and 1.71 for predicting no change", "least_change_taken_as_resolved": "0.8 eV"}}, "failed": {"a barrier's change between two metals on one substrate": "an error of 0.44 eV, against a bar of 0.40 and 0.38 for predicting no change", "work of separation": "an error in a change of 1.04 J/m², against a bar of 0.45 and 0.54 for predicting no change"}}, "known_limit": "Against measurements of liquid metals on crystals with a gap, this method's works of separation did worse than predicting no change. They are those of ideal, clean faces, and can be many times the measured ones, above all on diamond, SiC and nitrides. Where our DFT code holds a lanthanide's 4f shell in the core, it uses pslibrary's PAW files with an added f projector. That projector was set by agreement with VASP, so a repeat in VASP isn't wholly independent. Our DFT code often warns that a k-mesh, which is shifted off Γ, lacks the crystal's symmetry. For 107 bulk crystals with that warning, the HSE06 gaps were within 0.1 eV of VASP's. Its effect on the slabs is untested.", "warnings": ["The 4f electrons of Tm are held in the core, as for a trivalent atom, by pslibrary's PAW files with an added f projector that was set by agreement with VASP.", "Nothing tests how far the two crystals would react in time, or whether this interface could be grown. Other faces, endings or oxygen contents can give very different values."], "caution": "Some of these results are doubtful; see the notes after them.", "substrate": {"formula": "Ta3N5", "space_group": "Cmcm", "lattice_lengths_A": [3.874, 10.24, 10.272], "face": "(110)", "cells_in_the_ending": 1, "outer_planes_before_relaxing": "N₃, Ta₃ at 0.6 Å, N₂ at 0.9 Å, N₂ at 1.3 Å", "on_the_relaxed_bare_face": "each element's outermost atom lies at a depth of 0.0 Å for N and 0.5 Å for Ta", "hse06_gap_eV": 2.24, "r2scan_rvv10_gap_without_spin_orbit_coupling_eV": 1.58, "spin_orbit_coupling_included": true, "bare_ionisation_energy_eV": 6.24, "bare_electron_affinity_eV": 4.01}, "film": {"formula": "Tm", "space_group": "P6_3/mmc", "lattice_lengths_A": [3.548, 3.548, 5.491], "face": "(10-10)", "cells_in_the_ending": 1, "outer_planes_before_relaxing": "Tm, Tm at 1.0 Å", "note": "The lattice lengths are the unstrained crystal's, and the bare levels the strained film's.", "bare_work_function_eV": 3.58}, "fit": "3 cells of Tm(10-10) on 1 of Ta₃N₅(110), with [0001] along [1-10], in 56.2 Å² and 136 atoms; the film is strained by −0.3% and −3.5% in the plane and +1.2% along its normal", "values": {"electron_barrier_eV": 0.16, "hole_barrier_eV": 2.07, "work_of_separation_J_per_m2": 3.86, "shortest_distance_across_A": 2.29, "interface_dipole_eV": -0.59}, "standard_errors": {"electron_barrier_eV": 0.2, "hole_barrier_eV": 0.2, "interface_dipole_eV": 0.2}, "definitions": {"electron_barrier_eV": "The substrate's conduction edge less the Fermi level.", "hole_barrier_eV": "The Fermi level less the substrate's valence edge.", "work_of_separation_J_per_m2": "The energy to part the interface into two relaxed slabs, with the film still strained.", "shortest_distance_across_A": "The shortest distance between an atom of the substrate and one of the film.", "interface_dipole_eV": "How far joining raises the film's levels against the substrate's, from where a common vacuum level puts them.", "standard_errors": "Rough allowances for tied endings, a field in a slab, charge in r²SCAN's bands or a semimetal's gap on the k-mesh. They aren't statistical, and leave out the method's own error."}, "search": ["the learned potential PET-MAD, with D3's dispersion, relaxed 32 placings, and has a work of separation of 3.64 J/m² for this one", "Ta₃N₅ ends, before relaxing and in one cell of its face, in N₃, Ta₃ at 0.6 Å, N₂ at 0.9 Å, N₂ at 1.3 Å", "Tm ends, before relaxing and in one cell of its face, in Tm, Tm at 1.0 Å", "the potential has no spin, and was given Y in place of Tm"], "other_endings": [], "bonding": "shortest distance across 2.29 Å (Tm–N, the film's atom first); contacts within 1.17 times their covalent radii and 0.7 Å of both atoms' shortest: Tm–N 30.2 per nm² at 2.29–2.89 Å, Tm–Ta 1.8 per nm² at 2.99 Å", "structure": {"cell_A": [[5.474, 0.0, 0.0], [0.0, 10.272, 0.0], [0.0, 0.0, 50.4]], "symbols": "N N N Ta Ta Ta N N N N Ta Ta Ta N N N N N N Ta Ta Ta N N N N Ta Ta Ta N N N N N N Ta Ta Ta N N N N Ta Ta Ta N N N N N N Ta Ta Ta N N N N Ta Ta Ta N N N N N N Ta Ta Ta N N N N Ta Ta Ta N N N N N N Ta Ta Ta N N N N Ta Ta Ta N N N N N N Ta Ta Ta N N N N Ta Ta Ta N N N Tm Tm Tm Tm Tm Tm Tm Tm Tm Tm Tm Tm Tm Tm Tm Tm Tm Tm Tm Tm Tm Tm Tm Tm", "substrate_atoms": 112, "positions_from_the_learned_potential_A": [[0.02, 9.51, 7.23], [0.02, 5.9, 7.23], [0.72, 2.57, 7.53], [0.86, 7.7, 7.77], [1.36, 4.5, 7.95], [1.37, 0.64, 7.95], [2.43, 9.01, 8.07], [2.42, 6.4, 8.07], [3.3, 1.21, 8.43], [3.3, 3.93, 8.43], [4.07, 5.76, 8.71], [4.07, 9.65, 8.71], [4.64, 2.57, 8.99], [5.16, 7.7, 9.26], [0.37, 0.75, 9.52], [0.37, 4.38, 9.52], [3.91, 9.51, 10.82], [3.91, 5.9, 10.82], [4.57, 2.57, 11.08], [4.96, 7.7, 11.28], [0.09, 4.53, 11.51], [0.09, 0.61, 11.51], [0.92, 9.05, 11.86], [0.92, 6.36, 11.86], [1.83, 1.22, 12.13], [1.83, 3.91, 12.13], [2.66, 5.75, 12.44], [2.66, 9.66, 12.44], [3.27, 2.57, 12.67], [3.65, 7.7, 12.82], [4.33, 0.76, 13.08], [4.33, 4.38, 13.08], [2.53, 9.52, 14.47], [2.53, 5.89, 14.47], [3.21, 2.57, 14.73], [3.6, 7.7, 14.87], [4.2, 4.52, 15.1], [4.2, 0.62, 15.1], [5.03, 9.05, 15.41], [5.03, 6.36, 15.41], [0.46, 1.22, 15.75], [0.46, 3.91, 15.75], [1.29, 5.75, 16.07], [1.29, 9.66, 16.07], [1.89, 2.57, 16.3], [2.28, 7.7, 16.44], [2.96, 0.76, 16.7], [2.96, 4.38, 16.7], [1.16, 9.52, 18.09], [1.16, 5.89, 18.09], [1.84, 2.57, 18.35], [2.23, 7.7, 18.49], [2.83, 4.52, 18.72], [2.83, 0.62, 18.72], [3.66, 9.05, 19.04], [3.66, 6.36, 19.04], [4.56, 1.22, 19.38], [4.56, 3.91, 19.38], [5.39, 5.75, 19.69], [5.39, 9.66, 19.69], [0.52, 2.57, 19.92], [0.91, 7.7, 20.07], [1.59, 0.76, 20.32], [1.59, 4.38, 20.32], [5.26, 9.52, 21.71], [5.26, 5.89, 21.71], [0.47, 2.57, 21.97], [0.86, 7.7, 22.12], [1.46, 4.52, 22.35], [1.46, 0.62, 22.35], [2.29, 9.05, 22.66], [2.29, 6.36, 22.66], [3.19, 1.22, 23.0], [3.19, 3.91, 23.0], [4.02, 5.75, 23.31], [4.02, 9.66, 23.31], [4.63, 2.57, 23.54], [5.01, 7.7, 23.69], [0.22, 0.76, 23.95], [0.22, 4.38, 23.95], [3.89, 9.52, 25.34], [3.89, 5.89, 25.34], [4.58, 2.57, 25.6], [4.96, 7.7, 25.74], [0.09, 4.52, 25.97], [0.09, 0.62, 25.97], [0.93, 9.04, 26.27], [0.93, 6.36, 26.27], [1.84, 1.21, 26.58], [1.85, 3.92, 26.58], [2.65, 5.78, 26.9], [2.65, 9.63, 26.9], [3.25, 2.57, 27.12], [3.62, 7.7, 27.32], [4.37, 0.77, 27.62], [4.37, 4.37, 27.62], [2.39, 9.57, 28.95], [2.4, 5.84, 28.94], [3.02, 2.57, 29.2], [3.45, 7.7, 29.43], [3.91, 4.48, 29.56], [3.91, 0.66, 29.56], [4.82, 9.07, 30.08], [4.82, 6.33, 30.07], [5.46, 1.12, 31.0], [5.46, 4.02, 31.01], [1.2, 5.72, 30.56], [1.2, 9.68, 30.56], [1.46, 2.57, 30.64], [2.29, 7.7, 31.15], [2.64, 0.85, 31.37], [2.64, 4.28, 31.37], [1.28, 5.99, 43.17], [4.02, 4.28, 41.96], [1.29, 7.7, 39.99], [4.03, 5.99, 38.84], [1.28, 6.0, 36.74], [4.02, 4.27, 35.59], [1.28, 7.7, 33.34], [3.94, 5.98, 32.27], [1.28, 9.41, 43.17], [4.02, 7.7, 41.96], [1.29, 0.86, 39.99], [4.03, 9.41, 38.84], [1.28, 9.41, 36.74], [3.99, 7.71, 35.54], [1.28, 0.86, 33.41], [3.93, 9.42, 32.27], [1.28, 2.57, 43.17], [4.02, 0.85, 41.96], [1.29, 4.28, 39.99], [4.03, 2.56, 38.84], [1.29, 2.57, 36.76], [4.03, 0.87, 35.59], [1.28, 4.26, 33.42], [4.07, 2.57, 32.21]], "relaxed_positions_A": [[0.02, 9.51, 7.23], [0.02, 5.9, 7.23], [0.72, 2.57, 7.53], [0.86, 7.7, 7.77], [1.36, 4.5, 7.95], [1.37, 0.64, 7.95], [2.43, 9.01, 8.07], [2.42, 6.4, 8.07], [3.3, 1.21, 8.43], [3.3, 3.93, 8.43], [4.07, 5.76, 8.71], [4.07, 9.65, 8.71], [4.64, 2.57, 8.99], [5.16, 7.7, 9.26], [0.37, 0.75, 9.52], [0.37, 4.38, 9.52], [3.91, 9.51, 10.82], [3.91, 5.9, 10.82], [4.57, 2.57, 11.08], [4.96, 7.7, 11.28], [0.09, 4.53, 11.51], [0.09, 0.61, 11.51], [0.92, 9.05, 11.86], [0.92, 6.36, 11.86], [1.83, 1.22, 12.13], [1.83, 3.91, 12.13], [2.66, 5.75, 12.44], [2.66, 9.66, 12.44], [3.27, 2.57, 12.67], [3.65, 7.7, 12.82], [4.33, 0.76, 13.08], [4.33, 4.38, 13.08], [2.53, 9.52, 14.47], [2.53, 5.89, 14.47], [3.21, 2.57, 14.73], [3.6, 7.7, 14.87], [4.2, 4.52, 15.1], [4.2, 0.62, 15.1], [5.03, 9.05, 15.41], [5.03, 6.36, 15.41], [0.46, 1.22, 15.75], [0.46, 3.91, 15.75], [1.29, 5.75, 16.07], [1.29, 9.66, 16.07], [1.89, 2.57, 16.3], [2.28, 7.7, 16.44], [2.96, 0.76, 16.7], [2.96, 4.38, 16.7], [1.16, 9.52, 18.09], [1.16, 5.89, 18.09], [1.84, 2.57, 18.35], [2.23, 7.7, 18.49], [2.83, 4.52, 18.72], [2.83, 0.62, 18.72], [3.66, 9.05, 19.04], [3.66, 6.36, 19.04], [4.56, 1.22, 19.38], [4.56, 3.91, 19.38], [5.39, 5.75, 19.69], [5.39, 9.66, 19.69], [0.52, 2.57, 19.92], [0.91, 7.7, 20.07], [1.59, 0.76, 20.32], [1.59, 4.38, 20.32], [5.26, 9.52, 21.71], [5.26, 5.89, 21.71], [0.47, 2.57, 21.97], [0.86, 7.7, 22.12], [1.46, 4.52, 22.35], [1.46, 0.62, 22.35], [2.29, 9.05, 22.66], [2.29, 6.36, 22.66], [3.19, 1.22, 23.0], [3.19, 3.91, 23.0], [4.02, 5.75, 23.31], [4.02, 9.66, 23.31], [4.63, 2.57, 23.54], [5.01, 7.7, 23.69], [0.22, 0.76, 23.95], [0.22, 4.38, 23.95], [3.89, 9.52, 25.34], [3.89, 5.89, 25.34], [4.58, 2.57, 25.6], [4.96, 7.7, 25.74], [0.09, 4.52, 25.97], [0.09, 0.62, 25.97], [0.92, 9.04, 26.27], [0.92, 6.36, 26.27], [1.83, 1.22, 26.61], [1.83, 3.92, 26.61], [2.65, 5.8, 26.91], [2.65, 9.61, 26.91], [3.24, 2.57, 27.13], [3.62, 7.7, 27.3], [4.35, 0.74, 27.61], [4.35, 4.39, 27.61], [2.39, 9.54, 28.95], [2.39, 5.86, 28.95], [3.19, 2.57, 29.23], [3.41, 7.7, 29.45], [3.87, 4.52, 29.56], [3.87, 0.62, 29.56], [4.78, 9.06, 30.15], [4.78, 6.34, 30.15], [5.47, 1.14, 30.98], [5.47, 4.0, 30.98], [1.15, 5.68, 30.55], [1.15, 9.73, 30.55], [1.47, 2.57, 30.63], [2.3, 7.7, 31.17], [2.65, 0.82, 31.38], [2.65, 4.31, 31.38], [1.25, 5.99, 42.8], [3.99, 4.28, 41.58], [1.25, 7.71, 39.62], [3.99, 5.99, 38.46], [1.24, 5.99, 36.44], [3.98, 4.26, 35.44], [1.22, 7.7, 33.22], [3.88, 6.03, 32.27], [1.25, 9.42, 42.8], [3.99, 7.7, 41.58], [1.25, 0.86, 39.62], [3.99, 9.42, 38.46], [1.24, 9.42, 36.44], [3.96, 7.7, 35.36], [1.28, 0.89, 33.31], [3.88, 9.38, 32.27], [1.25, 2.57, 42.8], [3.99, 0.85, 41.58], [1.25, 4.28, 39.62], [3.99, 2.57, 38.46], [1.25, 2.57, 36.47], [3.98, 0.88, 35.44], [1.28, 4.24, 33.31], [4.05, 2.57, 32.15]], "largest_force_eV_per_A": 0.03}, "notes_on_the_results": {"warnings": ["The Fermi level has reached r²SCAN's own conduction band, whose carriers hold it back, so the barriers are less sure. The edges are read just behind the relaxed atoms."]}, "run_times": ["structure search with the learned potential PET-MAD and D3 (136 atoms): 336 s on 16 vCPUs (AMD EPYC).", "r²SCAN+rVV10 potentials and edges of a bulk crystal in our DFT code (16 atoms): 6 s on 16 vCPUs (AMD EPYC).", "HSE06 band edges of a bulk crystal in our DFT code (16 atoms): 13 s on 16 vCPUs (AMD EPYC).", "r²SCAN+rVV10 relaxation of a slab in our DFT code, 3 runs (24 to 136 atoms): 43 to 662 s each on 16 vCPUs (AMD EPYC).", "r²SCAN+rVV10 single point of a slab in our DFT code, 3 runs (24 to 136 atoms): 49 to 427 s each on 16 vCPUs (AMD EPYC)."]}